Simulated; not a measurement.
{"formula": "La3ScS6", "space_group": "P2_1/m", "property": "band gap", "method": {"name": "HSE06, without phonons or spin–orbit coupling, but for the values that name the coupling", "program": "dft", "known_error": "In our tests on 150 semiconductors to which it gave 1 to 4 eV, HSE06 missed the measured gap by 0.3 eV on average, and was up to about 1 eV too narrow in ionic ones."}, "caution": "The crystal's structure or ground state is in some doubt; see the notes after the results.", "values": {"band_gap_eV": 1.87, "gap_type": "direct", "valence_top_at": "Γ", "conduction_bottom_at": "Γ", "least_direct_gap_eV": 1.87, "band_gap_with_spin_orbit_eV": 1.87}, "structure": {"cell": {"a": 10.96, "b": 4.061, "c": 11.634, "beta": 107.09}, "sites": [["La", "2e", 0.033, 0.25, 0.167], ["La", "2e", 0.4398, 0.25, 0.2925], ["La", "2e", 0.8076, 0.25, 0.4833], ["Sc", "2e", 0.3506, 0.25, 0.9205], ["S", "2e", 0.026, 0.25, 0.3974], ["S", "2e", 0.1322, 0.25, 0.9625], ["S", "2e", 0.3957, 0.25, 0.5518], ["S", "2e", 0.5782, 0.25, 0.9121], ["S", "2e", 0.6946, 0.25, 0.2208], ["S", "2e", 0.7673, 0.25, 0.7278]], "relaxed_in": "r²SCAN+rVV10", "starting_structure": "a guess, made by putting other elements into another crystal's structure, and relaxing or resizing it with learned potentials"}, "ground_state": {"method": "r²SCAN+rVV10", "program": "dft", "energy_above_hull_meV_per_atom": 57, "band_gap_eV": 1.39, "magnetic_order": "none"}, "notes_on_the_results": {"notes": ["Spin–orbit coupling doesn't change the gap in r²SCAN on this structure, and so is taken not to change HSE06's.", "The remaining notes are on the crystal's structure and ground state.", "The crystal lies 57 meV per atom above another structure of this formula, one built by analogy with a form of Gd₃ScS₆, in space group Pnnm."]}, "run_times": {"this_property": ["HSE06 single point with band energies (20 atoms, 36 k-points, bands at 3 k-points): 25 s on 32 vCPUs (AMD EPYC).", "r²SCAN single point (20 atoms, 24 k-points): 12 s on 4 vCPUs (AMD EPYC).", "r²SCAN single point (20 atoms, 84 k-points): 11 s on 16 vCPUs (AMD EPYC).", "r²SCAN single point with band energies (20 atoms, 24 k-points, bands at 60 k-points): 19 s on 16 vCPUs (AMD EPYC).", "r²SCAN single point with band energies (20 atoms, 24 k-points, bands at 5 k-points): 17 s on 4 vCPUs (AMD EPYC).", "r²SCAN+SOC single point with band energies (20 atoms, 24 k-points, with a search for the band edges over many further k-points): 28 s on 16 vCPUs (AMD EPYC).", "Together these used 31 vCPU-minutes.", "Of these, the runs added for a study of the band edges with spin–orbit coupling (methods run: r²SCAN, r²SCAN+SOC) used 17 vCPU-minutes.", "A calculation may also rest on runs that weren't added for it."]}}